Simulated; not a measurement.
{"material": "F-43m SiC(110) on Pnma LaYO₃(001)", "family": "junctions of semiconductors and insulators", "design": {"substrate": "LaYO3", "film": "SiC", "fit": 1}, "method": "One abrupt interface between two stoichiometric slabs in vacuum, at 0 K, with the film strained to the substrate. Indices are on the axes of each space group's standard setting. Each crystal was relaxed beforehand in r²SCAN+rVV10 in VASP. The learned potential PET-MAD ranked its faces and endings, and with D3 chose the arrangement, and but for magnetic metals and some other magnets set the film's thinning and inner displacements and each slab's far face, which DFT holds as they are. r²SCAN+rVV10 in our DFT code (PAW, 480 eV, dipole correction) relaxed up to 6 Å on each side of the interface, and the same atoms of each slab alone, for up to three pairs of endings. The values are those of the pair with the highest work of separation less the cost of its two cuts, which is the potential's less what the bare slabs gain in DFT. Band edges are those of the unstrained bulk crystals in HSE06, plus any spin–orbit shift from r²SCAN in VASP, lined up by the atoms' potentials in each slab's middle, and followed to the interface along any field there.", "check_against_measurements": {"summary": "The valence offsets were compared with published measurements on 103 pairs, whatever face was measured, and the conduction offsets on 40, many of them derived from measured gaps. They were 0.91 and 0.93 eV off (root mean square). Half of the valence offsets were within 0.38 eV, but 19 missed by over 1 eV, and the worst by 3.9 eV. Sorted afterwards, those with a face that is said to be made neutral by a partly filled plane, or with a warning of a field, did no better than predicting no change, and those with a gap of over 6 eV were about 1.2 eV off. The work and the dipole are unchecked. About a fifth of the library was added after this comparison: most of its magnets, ordered alloys and semimetals, every crystal of over 24 atoms, and those with Pr, Nd or a noble gas.", "properties": {"valence offset": {"bar": "missed, with a mean error in a change of 0.92 eV, against a bar of 0.35 and 1.76 for predicting no change", "least_change_taken_as_resolved": "0.95 eV"}, "conduction offset": {"bar": "missed, with a mean error in a change of 0.70 eV, against a bar of 0.35 and 1.42 for predicting no change", "least_change_taken_as_resolved": "0.95 eV"}}}, "known_limit": "Our DFT code often warns that a k-mesh, which is shifted off Γ, lacks the crystal's symmetry. For 107 bulk crystals with that warning, the HSE06 gaps were within 0.1 eV of VASP's. Its effect on the slabs is untested.", "warnings": ["Nothing tests how far the two crystals would react in time, or whether this interface could be grown. Other faces, endings or oxygen contents can give very different values."], "substrate": {"formula": "LaYO3", "space_group": "Pnma", "lattice_lengths_A": [6.075, 8.487, 5.868], "face": "(001)", "cells_in_the_ending": 1, "outer_planes_before_relaxing": "O₂, O at 0.4 Å, La₂Y₂ at 1.1 Å, O at 1.9 Å", "on_the_relaxed_bare_face": "each element's outermost atom lies at a depth of 0.0 Å for O, 0.5 Å for La and 0.8 Å for Y", "hse06_gap_eV": 6.36, "r2scan_rvv10_gap_without_spin_orbit_coupling_eV": 4.99, "spin_orbit_coupling_included": true, "bare_ionisation_energy_eV": 6.18, "bare_electron_affinity_eV": -0.17}, "film": {"formula": "SiC", "space_group": "F-43m", "lattice_lengths_A": [4.35, 4.35, 4.35], "face": "(110)", "cells_in_the_ending": 1, "outer_planes_before_relaxing": "SiC, SiC at 1.5 Å", "on_the_relaxed_bare_face": "each element's outermost atom lies at a depth of 0.0 Å for C and 0.2 Å for Si", "note": "The lattice lengths are the unstrained crystal's, and the bare levels the strained film's.", "hse06_gap_eV": 2.22, "r2scan_rvv10_gap_without_spin_orbit_coupling_eV": 1.68, "spin_orbit_coupling_included": false, "bare_ionisation_energy_eV": 6.61, "bare_electron_affinity_eV": 4.38}, "fit": "4 cells of SiC(110) on 1 of LaYO₃(001), with [1-10] along [100], in 51.6 Å² and 166 atoms; the film is strained by −1.3% and −2.5% in the plane and +0.9% along its normal", "values": {"valence_offset_eV": 1.87, "conduction_offset_eV": -2.26, "work_of_separation_J_per_m2": 2.36, "shortest_distance_across_A": 1.66, "interface_dipole_eV": 2.29, "alignment": "straddling (type I), with the lower conduction edge in SiC and the higher valence edge in SiC"}, "standard_errors": {}, "definitions": {"valence_offset_eV": "The film's valence edge less the substrate's.", "conduction_offset_eV": "The film's conduction edge less the substrate's.", "work_of_separation_J_per_m2": "The energy to part the interface into two relaxed slabs, with the film still strained.", "shortest_distance_across_A": "The shortest distance between an atom of the substrate and one of the film.", "interface_dipole_eV": "How far joining raises the film's levels against the substrate's, from where a common vacuum level puts them."}, "search": ["the learned potential PET-MAD, with D3's dispersion, relaxed 32 placings, and has a work of separation of 2.44 J/m² for this one", "LaYO₃ ends, before relaxing and in one cell of its face, in O₂, O at 0.4 Å, La₂Y₂ at 1.1 Å, O at 1.9 Å", "SiC ends, before relaxing and in one cell of its face, in SiC, SiC at 1.5 Å"], "other_endings": [], "bonding": "shortest distance across 1.66 Å (Si–O, the film's atom first); contacts within 1.17 times their covalent radii and 0.7 Å of both atoms' shortest: Si–O 3.9 per nm² at 1.66–1.68 Å, C–La 3.9 per nm² at 2.63–2.72 Å, C–Y 3.9 per nm² at 3.07–3.10 Å, Si–Y 3.9 per nm² at 3.37–3.39 Å", "structure": {"cell_A": [[6.075, 0.0, 0.0], [0.0, 8.487, 0.0], [0.0, 0.0, 51.2]], "symbols": "O O O La Y Y La O O O O O O La Y Y La O O O O O O La Y Y La O O O O O O La Y Y La O O O O O O La Y Y La O O O O O O La Y Y La O O O O O O La Y Y La O O O Si C Si C Si C Si C Si C Si C Si C Si C Si C Si C Si C Si C Si C Si C Si C Si C Si C Si C Si C Si C Si C Si C Si C Si C Si C Si C Si C Si C Si C Si C Si C Si C Si C Si C Si C Si C Si C Si C Si C Si C Si C Si C Si C Si C Si C Si C Si C Si C", "substrate_atoms": 70, "positions_from_the_learned_potential_A": [[2.26, 4.06, 6.57], [2.26, 0.18, 6.57], [0.55, 6.37, 6.98], [3.26, 2.12, 7.27], [0.22, 8.47, 7.43], [0.23, 4.27, 7.43], [2.94, 6.37, 7.09], [5.65, 2.12, 7.57], [4.31, 4.89, 8.47], [4.3, 7.84, 8.46], [1.01, 4.53, 9.39], [1.01, 8.21, 9.39], [2.72, 2.12, 9.51], [5.75, 6.36, 10.15], [3.07, 8.47, 10.24], [3.07, 4.26, 10.24], [0.36, 2.12, 10.42], [3.39, 6.37, 11.03], [4.9, 3.66, 11.4], [4.9, 0.59, 11.4], [1.86, 3.66, 12.08], [1.86, 0.59, 12.08], [0.36, 6.37, 12.44], [3.34, 2.12, 13.12], [0.0, 0.0, 13.21], [0.0, 4.24, 13.21], [2.74, 6.37, 13.3], [5.71, 2.12, 13.97], [4.22, 4.83, 14.33], [4.22, 7.9, 14.33], [1.18, 4.83, 15.02], [1.18, 7.9, 15.02], [2.67, 2.12, 15.38], [5.77, 6.37, 16.05], [3.04, 0.0, 16.14], [3.04, 4.24, 16.14], [0.3, 2.12, 16.24], [3.4, 6.37, 16.91], [4.9, 3.66, 17.27], [4.9, 0.59, 17.27], [1.86, 3.66, 17.95], [1.86, 0.59, 17.95], [0.36, 6.37, 18.31], [3.34, 2.12, 18.98], [0.0, 0.0, 19.08], [0.0, 4.24, 19.08], [2.74, 6.37, 19.17], [5.71, 2.12, 19.84], [4.22, 4.83, 20.2], [4.22, 7.9, 20.2], [1.28, 4.84, 20.83], [1.29, 7.89, 20.83], [2.72, 2.12, 21.44], [5.8, 6.37, 21.89], [3.07, 8.46, 22.03], [3.07, 4.27, 22.03], [0.23, 2.13, 22.1], [3.41, 6.36, 22.78], [5.2, 4.12, 22.85], [5.2, 0.14, 22.85], [2.1, 3.89, 24.1], [2.13, 0.28, 24.14], [0.49, 6.38, 24.29], [3.33, 2.12, 25.11], [0.03, 0.02, 24.84], [0.04, 4.26, 24.83], [2.82, 6.39, 24.98], [5.67, 2.12, 24.54], [4.22, 4.16, 26.02], [4.24, 8.15, 26.07], [5.85, 7.0, 44.39], [4.34, 7.83, 44.63], [4.34, 0.41, 43.12], [5.86, 5.7, 43.08], [5.86, 6.78, 41.5], [4.34, 7.85, 41.53], [4.34, 0.41, 39.98], [5.86, 5.72, 39.97], [5.86, 6.78, 38.42], [4.34, 7.85, 38.42], [4.34, 0.41, 36.87], [5.86, 5.73, 36.87], [5.86, 6.78, 35.32], [4.34, 7.85, 35.32], [4.34, 0.41, 33.77], [5.86, 5.73, 33.77], [5.86, 6.77, 32.22], [4.34, 7.85, 32.21], [4.34, 0.42, 30.67], [5.86, 5.72, 30.66], [5.86, 6.78, 29.09], [4.34, 7.83, 29.11], [4.32, 0.39, 27.57], [5.87, 5.72, 27.55], [5.85, 2.75, 44.39], [4.34, 3.59, 44.63], [4.34, 4.65, 43.12], [5.86, 1.46, 43.08], [5.86, 2.54, 41.5], [4.34, 3.61, 41.53], [4.34, 4.65, 39.98], [5.86, 1.48, 39.97], [5.86, 2.53, 38.42], [4.34, 3.6, 38.42], [4.34, 4.65, 36.87], [5.86, 1.48, 36.87], [5.86, 2.53, 35.32], [4.34, 3.6, 35.32], [4.34, 4.65, 33.77], [5.86, 1.48, 33.77], [5.85, 2.53, 32.22], [4.34, 3.61, 32.21], [4.34, 4.65, 30.65], [5.85, 1.49, 30.66], [5.84, 2.53, 29.06], [4.34, 3.62, 29.06], [4.32, 4.77, 27.56], [5.83, 1.41, 27.55], [2.82, 7.0, 44.39], [1.3, 7.83, 44.63], [1.3, 0.41, 43.12], [2.82, 5.7, 43.08], [2.82, 6.78, 41.5], [1.3, 7.85, 41.53], [1.3, 0.41, 39.98], [2.82, 5.72, 39.97], [2.82, 6.78, 38.42], [1.3, 7.85, 38.42], [1.3, 0.41, 36.87], [2.82, 5.73, 36.87], [2.82, 6.78, 35.32], [1.3, 7.85, 35.32], [1.3, 0.41, 33.77], [2.82, 5.73, 33.77], [2.82, 6.77, 32.22], [1.3, 7.84, 32.23], [1.3, 0.43, 30.71], [2.82, 5.72, 30.68], [2.82, 6.79, 29.14], [1.3, 7.84, 29.17], [1.3, 0.65, 27.88], [2.81, 5.77, 27.62], [2.82, 2.75, 44.39], [1.3, 3.59, 44.63], [1.3, 4.65, 43.12], [2.82, 1.46, 43.08], [2.82, 2.54, 41.5], [1.3, 3.61, 41.53], [1.3, 4.65, 39.98], [2.82, 1.48, 39.97], [2.82, 2.53, 38.42], [1.3, 3.6, 38.42], [1.3, 4.65, 36.87], [2.82, 1.48, 36.87], [2.82, 2.53, 35.32], [1.3, 3.6, 35.32], [1.3, 4.65, 33.77], [2.82, 1.48, 33.77], [2.83, 2.53, 32.22], [1.3, 3.59, 32.23], [1.3, 4.65, 30.71], [2.83, 1.49, 30.67], [2.84, 2.54, 29.1], [1.3, 3.57, 29.14], [1.31, 4.9, 27.89], [2.83, 1.47, 27.58]], "relaxed_positions_A": [[2.26, 4.06, 6.57], [2.26, 0.18, 6.57], [0.55, 6.37, 6.98], [3.26, 2.12, 7.27], [0.22, 8.47, 7.43], [0.23, 4.27, 7.43], [2.94, 6.37, 7.09], [5.65, 2.12, 7.57], [4.31, 4.89, 8.47], [4.3, 7.84, 8.46], [1.01, 4.53, 9.39], [1.01, 8.21, 9.39], [2.72, 2.12, 9.51], [5.75, 6.36, 10.15], [3.07, 8.47, 10.24], [3.07, 4.26, 10.24], [0.36, 2.12, 10.42], [3.39, 6.37, 11.03], [4.9, 3.66, 11.4], [4.9, 0.59, 11.4], [1.86, 3.66, 12.08], [1.86, 0.59, 12.08], [0.36, 6.37, 12.44], [3.34, 2.12, 13.12], [0.0, 0.0, 13.21], [0.0, 4.24, 13.21], [2.74, 6.37, 13.3], [5.71, 2.12, 13.97], [4.22, 4.83, 14.33], [4.22, 7.9, 14.33], [1.18, 4.83, 15.02], [1.18, 7.9, 15.02], [2.67, 2.12, 15.38], [5.77, 6.37, 16.05], [3.04, 0.0, 16.14], [3.04, 4.24, 16.14], [0.3, 2.12, 16.24], [3.4, 6.37, 16.91], [4.9, 3.66, 17.27], [4.9, 0.59, 17.27], [1.86, 3.66, 17.95], [1.86, 0.59, 17.95], [0.36, 6.37, 18.31], [3.34, 2.12, 18.98], [0.0, 0.0, 19.08], [0.0, 4.24, 19.08], [2.74, 6.37, 19.17], [5.71, 2.12, 19.84], [4.22, 4.83, 20.2], [4.22, 7.9, 20.2], [1.28, 4.82, 20.82], [1.29, 7.9, 20.82], [2.73, 2.12, 21.44], [5.8, 6.37, 21.9], [3.07, 8.46, 22.02], [3.07, 4.27, 22.03], [0.24, 2.13, 22.11], [3.4, 6.36, 22.76], [5.2, 4.12, 22.85], [5.19, 0.14, 22.86], [2.1, 3.89, 24.09], [2.12, 0.29, 24.12], [0.48, 6.38, 24.27], [3.33, 2.12, 25.09], [0.02, 0.01, 24.84], [0.03, 4.26, 24.83], [2.83, 6.41, 24.96], [5.68, 2.13, 24.52], [4.22, 4.15, 26.03], [4.23, 8.18, 26.07], [5.85, 6.99, 44.41], [4.34, 7.83, 44.66], [4.34, 0.41, 43.14], [5.85, 5.7, 43.1], [5.86, 6.78, 41.53], [4.34, 7.85, 41.56], [4.34, 0.41, 40.0], [5.86, 5.72, 40.0], [5.86, 6.77, 38.45], [4.34, 7.84, 38.45], [4.34, 0.41, 36.9], [5.86, 5.72, 36.9], [5.86, 6.77, 35.35], [4.34, 7.84, 35.35], [4.34, 0.41, 33.79], [5.86, 5.72, 33.79], [5.85, 6.77, 32.24], [4.34, 7.85, 32.24], [4.34, 0.41, 30.68], [5.86, 5.73, 30.68], [5.86, 6.77, 29.1], [4.34, 7.83, 29.12], [4.32, 0.4, 27.58], [5.87, 5.73, 27.55], [5.85, 2.75, 44.41], [4.34, 3.58, 44.66], [4.34, 4.65, 43.14], [5.85, 1.46, 43.1], [5.86, 2.53, 41.53], [4.34, 3.61, 41.56], [4.34, 4.65, 40.0], [5.86, 1.48, 40.0], [5.86, 2.53, 38.45], [4.34, 3.6, 38.45], [4.34, 4.65, 36.9], [5.86, 1.48, 36.9], [5.86, 2.53, 35.35], [4.34, 3.6, 35.35], [4.34, 4.65, 33.79], [5.86, 1.48, 33.79], [5.85, 2.53, 32.24], [4.34, 3.6, 32.24], [4.34, 4.65, 30.67], [5.85, 1.49, 30.68], [5.84, 2.52, 29.07], [4.34, 3.61, 29.08], [4.32, 4.77, 27.57], [5.84, 1.43, 27.55], [2.82, 6.99, 44.41], [1.3, 7.83, 44.66], [1.3, 0.41, 43.14], [2.82, 5.7, 43.1], [2.82, 6.78, 41.53], [1.3, 7.85, 41.56], [1.3, 0.41, 40.0], [2.82, 5.72, 40.0], [2.82, 6.77, 38.45], [1.3, 7.84, 38.45], [1.3, 0.41, 36.9], [2.82, 5.72, 36.9], [2.82, 6.77, 35.35], [1.3, 7.84, 35.35], [1.3, 0.41, 33.79], [2.82, 5.72, 33.79], [2.82, 6.77, 32.24], [1.3, 7.84, 32.25], [1.3, 0.43, 30.73], [2.82, 5.72, 30.7], [2.82, 6.78, 29.14], [1.3, 7.84, 29.19], [1.3, 0.63, 27.9], [2.8, 5.77, 27.61], [2.82, 2.75, 44.41], [1.3, 3.58, 44.66], [1.3, 4.65, 43.14], [2.82, 1.46, 43.1], [2.82, 2.53, 41.53], [1.3, 3.61, 41.56], [1.3, 4.65, 40.0], [2.82, 1.48, 40.0], [2.82, 2.53, 38.45], [1.3, 3.6, 38.45], [1.3, 4.65, 36.9], [2.82, 1.48, 36.9], [2.82, 2.53, 35.35], [1.3, 3.6, 35.35], [1.3, 4.65, 33.79], [2.82, 1.48, 33.79], [2.83, 2.53, 32.24], [1.3, 3.59, 32.25], [1.3, 4.65, 30.73], [2.83, 1.49, 30.69], [2.84, 2.54, 29.11], [1.3, 3.57, 29.16], [1.31, 4.89, 27.91], [2.83, 1.47, 27.59]], "largest_force_eV_per_A": 0.052}, "run_times": ["structure search with the learned potential PET-MAD and D3 (166 atoms): 496 s on 16 vCPUs (AMD EPYC).", "r²SCAN+rVV10 potentials and edges of a bulk crystal in our DFT code, 2 runs (2 to 20 atoms): 6 to 8 s each on 16 vCPUs (AMD EPYC, Intel Xeon).", "HSE06 band edges of a bulk crystal in our DFT code (20 atoms): 29 s on 60 vCPUs (AMD EPYC).", "HSE06 band edges of a bulk crystal in our DFT code (2 atoms): 8 s on 16 vCPUs (Intel Xeon).", "r²SCAN+rVV10 relaxation of a slab in our DFT code, 3 runs (70 to 166 atoms): 87 to 395 s each on 16 vCPUs (AMD EPYC, Intel Xeon).", "r²SCAN+rVV10 single point of a slab in our DFT code, 3 runs (70 to 166 atoms): 47 to 182 s each on 16 vCPUs (AMD EPYC)."]}